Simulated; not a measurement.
{"property": "how strain changes a point defect's energies", "host": "zinc-blende GaP", "formula": "GaP", "defect": "a vacancy of Ga paired with a vacancy of P", "symbol": "v_Ga–v_P", "method": "Plane-wave PAW DFT, in a supercell of 256 sites with one k-point away from Γ, Gaussian smearing of 0.01 eV and no symmetry, at 0 K and without vibrations, dispersion or spin–orbit coupling. Each charge starts from its own lowest site, structure and spin, which a search of many sites, rebonded shapes and random moves had found in r²SCAN and HSE06, without strain and with an older build. Other low shapes or spins were tried again here, and any that came lower was taken. HSE06 relaxed the atoms to 0.005 eV/Å without strain, and to 0.01 at each strain of the series. DD-r²SCAN and r²SCAN each moved the atoms again, without strain. Each method has its own lattice and elastic constants, and its cutoff's middle is 390 eV in HSE06, 450 eV in DD-r²SCAN and 450 eV in r²SCAN. DD-r²SCAN is a dielectric-dependent global hybrid on r²SCAN, whose 10.7% of exact exchange is the inverse of r²SCAN's optical permittivity. G₀W₀ gives only the slope of the host's gap, on r²SCAN's orbitals and lattice and among 6×6×6 k-points. Each relaxed cell was searched for lower electronic states, with an open shell's net spin held. A strained one starts from the unstrained structure and magnetic order, so another form may come lower under strain. Dipoles come from the stress less the perfect supercell's, averaged over the defect's own symmetry. Charged formation energies have Kumagai and Oba's correction, with r²SCAN's static permittivity and its slope in the strain. Their dipoles take the band edge's own slope, in place of the program's estimated offset.", "known_error": "Against measurements, and as a share of their mean size, HSE06 missed the volumes of 12 dopants in Si, Ge, GaAs and diamond by 20% on average, the pressure shifts of 16 levels in Si, Ge, GaAs and InP by 19%, and the traceless dipoles of 6 defects in Si and diamond by 26%, with every clear sign right. Most of those levels' shifts are largely the band's own. No other host was checked, and so no oxide or nitride.", "definitions": "Strain and stress are positive in tension. The conventional cell's a lies along x and its b in the plane of x and y, and tensors are listed as xx, yy, zz, yz, xz and xy. The elastic dipole is minus the formation energy's slope in the strain, with the atoms' chemical potentials fixed. The relaxation volume is that energy's slope in the pressure, where 1 Å³ is 6.24 meV/GPa. It's the crystal's change of volume at a fixed number of sites. An atom's listed neighbours are only its nearest, and may leave out bonds that are over about a tenth longer. So these volumes and the series leave out the new site that a vacancy's atom may take elsewhere, which its formation volume and enthalpy would include. A charged defect's values depend on where its electrons go, and have the Fermi level tied to the valence band's top unless they name the conduction band. Where a strain splits either edge, dipoles and slopes take its mean, while the series takes the highest valence state and the lowest conduction one. Under biaxial strain the crystal is a film on the named plane with a free face, and under uniaxial stress a bar along the named direction with free sides, both by linear elasticity. Slopes are for the printed orientation under each equivalent plane or direction. The series takes at each sign the one that lowers the energy most, as if the defect could turn. Each charge is oriented and turned by itself, so the difference of two charges' printed slopes needn't be a level's.", "notes": ["By the search it can also take the charge -4, -3 and +2, at which it wasn't strained.", "At a biaxial strain of -2% in HSE06, the charge +1 may have changed its form, as an atom moved 0.31 Å and its spin moved."], "host_crystal": {"space_group": "F-43m", "a_b_c_Å": {"HSE06": [5.465, 5.465, 5.465], "DD-r²SCAN": [5.444, 5.444, 5.444], "r²SCAN": [5.452, 5.452, 5.452]}, "volume_per_atom_Å3": {"HSE06": 20.4, "DD-r²SCAN": 20.17, "r²SCAN": 20.26}, "bulk_modulus_GPa": {"HSE06": 88, "DD-r²SCAN": 91, "r²SCAN": 88}, "elastic_constants_in_HSE06_GPa": {"C11": 142, "C12": 61, "C44": 72}, "band_gap_eV": {"HSE06": 2.27, "DD-r²SCAN": 2.35, "r²SCAN": 1.85}, "gap_under_pressure_meV_per_GPa": {"HSE06": -20.1, "DD-r²SCAN": -17.8, "r²SCAN": -19.1, "G₀W₀": -13.3}, "dipole_to_add_per_unit_charge_for_the_conduction_band_in_HSE06_eV": [-1.8, -1.8, -1.8, 0.0, 0.0, 0.0]}, "states": [{"charge": 1, "net_spin_μB": 1, "structure_in_HSE06": {"point_group_within_0.04_Å": "m", "in_words": "A site of Ga, which in the perfect crystal has 4 neighbours at a mean 2.37 Å, is empty, with 2 P at 2.13 Å and 1 P at 2.40 Å from its middle. A site of P, which in the perfect crystal has 4 neighbours at a mean 2.37 Å, is empty, with 3 Ga at 2.88 to 2.89 Å from its middle. The host's other largest moves are Ga by 0.52 Å, Ga by 0.52 Å and Ga by 0.52 Å. The largest moments, in μB, are 0.56 on P.", "nearest_atoms_Å": ["P -1.87 0.55 1.95", "P -1.87 -1.95 -0.55", "P 0.68 -2.08 2.08", "Ga -1.00 2.34 -2.34", "Ga 2.32 2.36 1.01", "Ga 2.32 -1.01 -2.36"]}, "elastic_dipole_eV": {"HSE06": [0.9, 3.7, 3.7, 2.3, -0.6, 0.6], "DD-r²SCAN": [0.5, 3.5, 3.5, 2.4, -0.6, 0.6], "r²SCAN": [-0.1, 3.0, 3.0, 2.4, -0.8, 0.8]}, "relaxation_volume_Å3": {"HSE06": 5.0, "DD-r²SCAN": 4.4, "r²SCAN": 3.7}, "relaxation_volume_with_the_Fermi_level_at_the_conduction_band_Å3": {"HSE06": 1.8, "DD-r²SCAN": 1.6, "r²SCAN": 0.6}, "slopes_of_the_formation_energy": {"meV_per_%_of_biaxial_strain": {"(0 0 1), (0 1 0)": {"HSE06": -14, "DD-r²SCAN": -10, "r²SCAN": -4}, "(1 0 0)": {"HSE06": -66, "DD-r²SCAN": -66, "r²SCAN": -61}}, "meV_per_%_of_strain_under_uniaxial_stress": {"[1 1 0], [1 0 -1]": {"HSE06": -13, "DD-r²SCAN": -11, "r²SCAN": -10}, "[1 -1 0], [1 0 1]": {"HSE06": -1, "DD-r²SCAN": 1, "r²SCAN": 6}, "[0 1 1]": {"HSE06": -56, "DD-r²SCAN": -57, "r²SCAN": -55}, "[0 1 -1]": {"HSE06": -9, "DD-r²SCAN": -7, "r²SCAN": -6}}}}, {"charge": 0, "net_spin_μB": 0, "structure_in_HSE06": {"point_group_within_0.04_Å": "3m", "in_words": "A site of Ga, which in the perfect crystal has 4 neighbours at a mean 2.37 Å, is empty, with 3 P at 2.13 Å from its middle. A site of P, which in the perfect crystal has 4 neighbours at a mean 2.37 Å, is empty, with 3 Ga at 2.88 Å from its middle. The host's other largest moves are Ga by 0.51 Å, Ga by 0.51 Å and Ga by 0.51 Å.", "nearest_atoms_Å": ["P -1.91 -0.56 -1.91", "P 0.57 1.91 -1.91", "P -1.91 1.91 0.56", "Ga -1.02 -2.33 2.33", "Ga 2.33 1.02 2.33", "Ga 2.33 -2.33 -1.02"]}, "elastic_dipole_eV": {"HSE06": [0.7, 0.7, 0.7, 1.6, -1.6, 1.6], "DD-r²SCAN": [0.7, 0.7, 0.7, 1.7, -1.7, 1.7], "r²SCAN": [0.4, 0.4, 0.4, 1.7, -1.7, 1.7]}, "relaxation_volume_Å3": {"HSE06": 1.3, "DD-r²SCAN": 1.2, "r²SCAN": 0.8}, "slopes_of_the_formation_energy": {"meV_per_%_of_biaxial_strain": {"(0 0 1), (0 1 0), (1 0 0)": {"HSE06": -8, "DD-r²SCAN": -8, "r²SCAN": -5}}, "meV_per_%_of_strain_under_uniaxial_stress": {"[1 1 0], [1 0 -1], [0 1 1]": {"HSE06": -21, "DD-r²SCAN": -21, "r²SCAN": -20}, "[1 -1 0], [0 1 -1], [1 0 1]": {"HSE06": 13, "DD-r²SCAN": 14, "r²SCAN": 15}}}}, {"charge": -2, "net_spin_μB": 0, "structure_in_HSE06": {"point_group_within_0.04_Å": "m", "in_words": "A site of Ga, which in the perfect crystal has 4 neighbours at a mean 2.37 Å, is empty, with 3 P at 2.13 to 2.14 Å from its middle. A site of P, which in the perfect crystal has 4 neighbours at a mean 2.37 Å, is empty, with 2 Ga at 1.97 Å and 1 Ga at 2.68 Å from its middle. The host's other largest moves are Ga by 0.46 Å, Ga by 0.46 Å and Ga by 0.31 Å.", "nearest_atoms_Å": ["Ga 1.98 1.72 0.37", "Ga 1.98 -0.37 -1.72", "P -1.93 -1.91 -0.55", "P -1.93 0.55 1.91", "P 0.56 -1.92 1.92", "Ga -0.88 2.22 -2.22"]}, "elastic_dipole_eV": {"HSE06": [-8.4, -13.3, -13.3, -4.7, 0.3, -0.3], "DD-r²SCAN": [-8.6, -13.5, -13.5, -4.7, 0.3, -0.3], "r²SCAN": [-9.0, -13.3, -13.3, -4.3, 0.1, -0.1]}, "relaxation_volume_Å3": {"HSE06": -21.4, "DD-r²SCAN": -20.9, "r²SCAN": -21.7}, "relaxation_volume_with_the_Fermi_level_at_the_conduction_band_Å3": {"HSE06": -14.9, "DD-r²SCAN": -15.2, "r²SCAN": -15.5}, "slopes_of_the_formation_energy": {"meV_per_%_of_biaxial_strain": {"(0 0 1), (0 1 0)": {"HSE06": 103, "DD-r²SCAN": 105, "r²SCAN": 109}, "(1 0 0)": {"HSE06": 194, "DD-r²SCAN": 196, "r²SCAN": 190}}, "meV_per_%_of_strain_under_uniaxial_stress": {"[1 1 0], [1 0 -1]": {"HSE06": 53, "DD-r²SCAN": 55, "r²SCAN": 55}, "[1 -1 0], [1 0 1]": {"HSE06": 48, "DD-r²SCAN": 48, "r²SCAN": 52}, "[0 1 1]": {"HSE06": 143, "DD-r²SCAN": 144, "r²SCAN": 137}, "[0 1 -1]": {"HSE06": 46, "DD-r²SCAN": 48, "r²SCAN": 49}}}}], "levels": [{"transition": "(+1/0)", "above_the_valence_band_eV": {"HSE06": 0.38, "DD-r²SCAN": 0.43, "r²SCAN": 0.18}, "growth_of_its_distance_from_the_valence_band_meV_per_GPa": {"HSE06": -23, "DD-r²SCAN": -20, "r²SCAN": -18}, "growth_of_its_distance_from_the_conduction_band_meV_per_GPa": {"HSE06": 3, "DD-r²SCAN": 3, "r²SCAN": -1}}, {"transition": "(0/-2)", "above_the_valence_band_eV": {"HSE06": 1.03, "DD-r²SCAN": 0.97, "r²SCAN": 0.68}, "growth_of_its_distance_from_the_valence_band_meV_per_GPa": {"HSE06": -71, "DD-r²SCAN": -69, "r²SCAN": -70}, "growth_of_its_distance_from_the_conduction_band_meV_per_GPa": {"HSE06": 51, "DD-r²SCAN": 51, "r²SCAN": 51}}], "agreement_of_the_methods": "Each of the defect's volumes and slopes has 3 methods. Of the 22 that aren't close to zero, they agree on every sign, and their range is a median 8% of the largest size. They agree on the order of the charges' volumes.", "series_in_HSE06": {"hydrostatic_pressure": {"volume_change_%": [-1.5, 0.0, 1.5], "pressure_GPa": [1.36, 0.0, -1.27], "band_gap_eV": [2.246, 2.271, 2.295], "charge_+1": {"change_in_formation_energy_meV": [29, 0, -52], "the_same_at_the_conduction_band_meV": [4, 0, -28], "mean_distance_from_an_empty_site_of_Ga_to_its_neighbours_Å": [2.169, 2.22, 2.267], "mean_distance_from_an_empty_site_of_P_to_its_neighbours_Å": [2.855, 2.886, 2.916]}, "charge_0": {"change_in_formation_energy_meV": [0, 0, -22], "mean_distance_from_an_empty_site_of_Ga_to_its_neighbours_Å": [2.102, 2.135, 2.17], "mean_distance_from_an_empty_site_of_P_to_its_neighbours_Å": [2.849, 2.881, 2.911]}, "charge_-2": {"change_in_formation_energy_meV": [-193, 0, 158], "mean_distance_from_an_empty_site_of_Ga_to_its_neighbours_Å": [2.1, 2.138, 2.177], "mean_distance_from_an_empty_site_of_P_to_its_neighbours_Å": [2.161, 2.202, 2.24]}, "(+1/0)_above_the_valence_band_eV": [0.349, 0.377, 0.408], "(0/-2)_above_the_valence_band_eV": [0.932, 1.028, 1.118]}, "biaxial_strain_on_(0 0 1)_unless_another_is_named": {"strain_%": [-2.0, -1.0, 0.0, 1.0, 2.0], "stress_GPa": [-3.21, -1.55, 0.0, 1.46, 2.82], "volume_change_per_unit_strain": 1.14, "band_gap_eV": [2.046, 2.16, 2.271, 2.114, 1.959], "rise_of_the_valence_top_beyond_its_mean_slope_meV": [81, 38, 0, 71, 139], "what_spin–orbit_coupling_would_add_to_that_rise_meV": [0, 0, 0, -18, -24], "charge_+1": {"plane": ["(0 0 1)", "(0 0 1)", null, "(1 0 0)", "(1 0 0)"], "change_in_formation_energy_meV": [-44, 20, 0, -12, -58], "the_same_at_the_conduction_band_meV": [-269, -91, 0, -169, -370], "mean_distance_from_an_empty_site_of_Ga_to_its_neighbours_Å": [2.104, 2.166, 2.22, 2.25, 2.285], "mean_distance_from_an_empty_site_of_P_to_its_neighbours_Å": [2.838, 2.862, 2.886, 2.908, 2.93]}, "charge_0": {"change_in_formation_energy_meV": [-67, -12, 0, -28, -92], "mean_distance_from_an_empty_site_of_Ga_to_its_neighbours_Å": [2.083, 2.108, 2.135, 2.165, 2.197], "mean_distance_from_an_empty_site_of_P_to_its_neighbours_Å": [2.834, 2.857, 2.881, 2.903, 2.927]}, "charge_-2": {"plane": ["(1 0 0)", "(1 0 0)", null, "(0 0 1)", "(0 0 1)"], "change_in_formation_energy_meV": [-644, -295, 0, -59, -149], "mean_distance_from_an_empty_site_of_Ga_to_its_neighbours_Å": [2.085, 2.111, 2.138, 2.168, 2.198], "mean_distance_from_an_empty_site_of_P_to_its_neighbours_Å": [2.176, 2.185, 2.202, 2.241, 2.274]}, "(+1/0)_above_the_valence_band_eV": [0.354, 0.345, 0.377, 0.361, 0.344], "(0/-2)_above_the_valence_band_eV": [0.74, 0.887, 1.028, 1.013, 1.0]}, "uniaxial_stress_along_[1 1 0]_unless_another_is_named": {"strain_%": [-1.0, 0.0, 1.0], "stress_GPa": [-1.5, 0.0, 1.44], "volume_change_per_unit_strain": 0.56, "band_gap_eV": [2.175, 2.271, 2.183], "rise_of_the_valence_top_beyond_its_mean_slope_meV": [60, 0, 34], "what_spin–orbit_coupling_would_add_to_that_rise_meV": [-17, 0, -6], "charge_+1": {"direction": ["[1 -1 0]", null, "[0 1 1]"], "change_in_formation_energy_meV": [40, 0, -31], "the_same_at_the_conduction_band_meV": [-56, 0, -119], "mean_distance_from_an_empty_site_of_Ga_to_its_neighbours_Å": [2.182, 2.22, 2.237], "mean_distance_from_an_empty_site_of_P_to_its_neighbours_Å": [2.871, 2.886, 2.902]}, "charge_0": {"direction": ["[1 -1 0]", null, "[1 1 0]"], "change_in_formation_energy_meV": [-21, 0, -31], "mean_distance_from_an_empty_site_of_Ga_to_its_neighbours_Å": [2.126, 2.135, 2.154], "mean_distance_from_an_empty_site_of_P_to_its_neighbours_Å": [2.873, 2.881, 2.896]}, "charge_-2": {"direction": ["[0 1 1]", null, "[0 1 -1]"], "change_in_formation_energy_meV": [-275, 0, -30], "mean_distance_from_an_empty_site_of_Ga_to_its_neighbours_Å": [2.123, 2.138, 2.148], "mean_distance_from_an_empty_site_of_P_to_its_neighbours_Å": [2.202, 2.202, 2.214]}, "(+1/0)_above_the_valence_band_eV": [0.317, 0.377, 0.377], "(0/-2)_above_the_valence_band_eV": [0.901, 1.028, 1.029]}}, "run_times": ["r²SCAN relaxation and search for lower states of the perfect supercell, in the DFT code (256 atoms): 176 s on 32 vCPUs (AMD EPYC).", "r²SCAN relaxation, in the DFT code, 6 runs (254 atoms): 106 to 428 s each on 16 vCPUs (AMD EPYC, Intel Xeon).", "HSE06 relaxation and search for lower states of the perfect supercell, in the DFT code (256 atoms): 56 s on one H200.", "HSE06 relaxation and search for lower states, in the DFT code, 3 runs (254 atoms): 51 to 59 s each on one H200.", "HSE06 relaxations and searches for lower states under strain of the perfect supercell, in the DFT code, 6 runs (256 atoms): 94 to 171 s each on one H200.", "HSE06 relaxations and searches for lower states under strain of the perfect supercell, in the DFT code (256 atoms): 179 s on one H100.", "HSE06 relaxations and searches for lower states under strain, in the DFT code, 3 runs (254 atoms): 381 to 444 s each on one H200.", "DD-r²SCAN relaxation and search for lower states of the perfect supercell, in the DFT code (256 atoms): 72 s on one H100.", "DD-r²SCAN relaxation and search for lower states, in the DFT code, 2 runs (254 atoms): 73 to 76 s each on one H200.", "DD-r²SCAN relaxation and search for lower states, in the DFT code (254 atoms): 86 s on one H100.", "r²SCAN relaxation and search for lower states, in the DFT code, 3 runs (254 atoms): 236 to 351 s each on 32 vCPUs (AMD EPYC, Intel Xeon)."]}